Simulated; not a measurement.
{"material": "Pnma BaCl₂(001) on P6₃mc BeO(10-10)", "family": "junctions of semiconductors and insulators", "design": {"substrate": "BeO", "film": "BaCl2", "fit": 1}, "method": "One abrupt interface between two stoichiometric slabs in vacuum, at 0 K, with the film strained to the substrate. Indices are on the axes of each space group's standard setting. Each crystal was relaxed beforehand in r²SCAN+rVV10 in VASP. The learned potential PET-MAD ranked its faces and endings, and with D3 chose the arrangement, and but for magnetic metals and some other magnets set the film's thinning and inner displacements and each slab's far face, which DFT holds as they are. r²SCAN+rVV10 in our DFT code (PAW, 480 eV, dipole correction) relaxed up to 6 Å on each side of the interface, and the same atoms of each slab alone, for up to three pairs of endings. The values are those of the pair with the highest work of separation less the cost of its two cuts, which is the potential's less what the bare slabs gain in DFT. Band edges are those of the unstrained bulk crystals in HSE06, plus any spin–orbit shift from r²SCAN in VASP, lined up by the atoms' potentials in each slab's middle, and followed to the interface along any field there.", "check_against_measurements": {"summary": "The valence offsets were compared with published measurements on 103 pairs, whatever face was measured, and the conduction offsets on 40, many of them derived from measured gaps. They were 0.91 and 0.93 eV off (root mean square). Half of the valence offsets were within 0.38 eV, but 19 missed by over 1 eV, and the worst by 3.9 eV. Sorted afterwards, those with a face that is said to be made neutral by a partly filled plane, or with a warning of a field, did no better than predicting no change, and those with a gap of over 6 eV were about 1.2 eV off. The work and the dipole are unchecked. About a fifth of the library was added after this comparison: most of its magnets, ordered alloys and semimetals, every crystal of over 24 atoms, and those with Pr, Nd or a noble gas.", "properties": {"valence offset": {"bar": "missed, with a mean error in a change of 0.92 eV, against a bar of 0.35 and 1.76 for predicting no change", "least_change_taken_as_resolved": "0.95 eV"}, "conduction offset": {"bar": "missed, with a mean error in a change of 0.70 eV, against a bar of 0.35 and 1.42 for predicting no change", "least_change_taken_as_resolved": "0.95 eV"}}}, "warnings": ["Nothing tests how far the two crystals would react in time, or whether this interface could be grown. Other faces, endings or oxygen contents can give very different values."], "caution": "Some of these results are doubtful; see the notes after them.", "substrate": {"formula": "BeO", "space_group": "P6_3mc", "lattice_lengths_A": [2.689, 2.689, 4.366], "face": "(10-10)", "cells_in_the_ending": 1, "outer_planes_before_relaxing": "BeO, BeO at 0.8 Å, BeO at 2.3 Å", "on_the_relaxed_bare_face": "each element's outermost atom lies at a depth of 0.0 Å for O and 0.2 Å for Be", "hse06_gap_eV": 9.59, "r2scan_rvv10_gap_without_spin_orbit_coupling_eV": 8.51, "spin_orbit_coupling_included": false, "bare_ionisation_energy_eV": 8.48, "bare_electron_affinity_eV": -1.11}, "film": {"formula": "BaCl2", "space_group": "Pnma", "lattice_lengths_A": [7.823, 4.708, 9.422], "face": "(001)", "cells_in_the_ending": 1, "outer_planes_before_relaxing": "Cl, Ba at 0.5 Å, Cl at 1.0 Å, Cl at 2.3 Å", "on_the_relaxed_bare_face": "each element's outermost atom lies at a depth of 0.0 Å for Cl and 0.7 Å for Ba", "note": "The lattice lengths are the unstrained crystal's, and the bare levels the strained film's.", "hse06_gap_eV": 6.25, "r2scan_rvv10_gap_without_spin_orbit_coupling_eV": 5.46, "spin_orbit_coupling_included": true, "bare_ionisation_energy_eV": 7.27, "bare_electron_affinity_eV": 1.02}, "fit": "2 cells of BaCl₂(001) on 6 of BeO(10-10), with [110] along [0001], in 70.4 Å² and 216 atoms; the film is strained by +0.6% and −4.9% in the plane and +2.3% along its normal", "values": {"valence_offset_eV": 0.5, "conduction_offset_eV": -2.84, "work_of_separation_J_per_m2": 0.52, "shortest_distance_across_A": 2.15, "interface_dipole_eV": -0.71, "alignment": "straddling (type I), with the lower conduction edge in BaCl₂ and the higher valence edge in BaCl₂"}, "standard_errors": {}, "definitions": {"valence_offset_eV": "The film's valence edge less the substrate's.", "conduction_offset_eV": "The film's conduction edge less the substrate's.", "work_of_separation_J_per_m2": "The energy to part the interface into two relaxed slabs, with the film still strained.", "shortest_distance_across_A": "The shortest distance between an atom of the substrate and one of the film.", "interface_dipole_eV": "How far joining raises the film's levels against the substrate's, from where a common vacuum level puts them."}, "search": ["the learned potential PET-MAD, with D3's dispersion, relaxed 32 placings, and has a work of separation of 0.58 J/m² for this one", "BeO ends, before relaxing and in one cell of its face, in BeO, BeO at 0.8 Å, BeO at 2.3 Å", "BaCl₂ ends, before relaxing and in one cell of its face, in Cl, Ba at 0.5 Å, Cl at 1.0 Å, Cl at 2.3 Å"], "other_endings": [], "bonding": "shortest distance across 2.15 Å (Cl–Be, the film's atom first); contacts within 1.17 times their covalent radii and 0.7 Å of both atoms' shortest: Cl–Be 1.4 per nm² at 2.15 Å, Ba–O 4.3 per nm² at 2.76–2.93 Å, Ba–Be 2.8 per nm² at 3.22–3.28 Å", "structure": {"cell_A": [[0.0, 8.732, 0.0], [-8.066, -4.366, 0.0], [0.0, 0.0, 48.0]], "symbols": "Be O Be O Be O Be O Be O Be O Be O Be O Be O Be O Be O Be O Be O Be O Be O Be O Be O Be O Be O Be O Be O Be O Be O Be O Be O Be O Be O Be O Be O Be O Be O Be O Be O Be O Be O Be O Be O Be O Be O Be O Be O Be O Be O Be O Be O Be O Be O Be O Be O Be O Be O Be O Be O Be O Be O Be O Be O Be O Be O Be O Be O Be O Be O Be O Be O Be O Be O Be O Be O Be O Be O Be O Be O Be O Be O Be O Be O Be O Be O Be O Be O Be O Be O Be O Cl Ba Cl Cl Ba Cl Cl Ba Cl Cl Ba Cl Cl Ba Cl Cl Ba Cl Cl Ba Cl Cl Ba Cl Cl Ba Cl Cl Ba Cl Cl Ba Cl Cl Ba Cl Cl Ba Cl Cl Ba Cl Cl Ba Cl Cl Ba Cl", "substrate_atoms": 168, "positions_from_the_learned_potential_A": [[-2.69, 4.23, 6.94], [-2.69, 2.74, 6.72], [-4.03, 2.2, 7.35], [-4.04, 0.54, 7.42], [-4.03, 4.35, 9.04], [-4.03, 2.72, 9.01], [-2.69, 2.19, 9.76], [-2.69, 0.54, 9.77], [-2.69, 4.37, 11.33], [-2.69, 2.72, 11.33], [-4.03, 2.18, 12.1], [-4.03, 0.53, 12.1], [-4.03, 4.37, 13.65], [-4.03, 2.72, 13.65], [-2.69, 2.18, 14.43], [-2.69, 0.53, 14.43], [-2.69, 4.37, 15.98], [-2.69, 2.72, 15.98], [-4.03, 2.18, 16.76], [-4.03, 0.53, 16.76], [-4.04, 4.37, 18.31], [-4.05, 2.72, 18.32], [-5.4, 2.16, 19.06], [-5.36, 0.54, 19.07], [-2.69, 4.39, 20.7], [-2.7, 2.73, 20.64], [-4.05, 2.03, 21.07], [-4.01, 0.57, 21.39], [-2.69, -0.14, 6.94], [-2.69, 7.11, 6.72], [-4.03, -2.17, 7.35], [-4.04, 4.9, 7.42], [-4.03, -0.02, 9.04], [-4.03, -1.64, 9.01], [-2.69, 6.56, 9.76], [-2.69, 4.9, 9.77], [-2.69, -0.0, 11.33], [-2.69, 7.08, 11.33], [-4.03, 6.55, 12.1], [-4.03, 4.9, 12.1], [-4.03, -0.0, 13.65], [-4.03, -1.65, 13.65], [-2.69, 6.55, 14.43], [-2.69, 4.9, 14.43], [-2.69, -0.0, 15.98], [-2.69, 7.08, 15.98], [-4.03, 6.55, 16.76], [-4.03, 4.9, 16.76], [-4.03, 0.01, 18.31], [-4.03, -1.65, 18.32], [-5.39, -2.19, 19.07], [-5.38, 4.9, 19.08], [-2.69, 0.01, 20.72], [-2.68, 7.1, 20.67], [-4.02, 6.43, 21.15], [-4.05, 4.93, 21.4], [-0.0, 4.23, 6.94], [-0.0, 2.74, 6.72], [-1.35, 2.2, 7.35], [-1.35, 0.54, 7.42], [-1.34, 4.35, 9.04], [-1.35, 2.72, 9.01], [-0.0, 2.19, 9.76], [-0.0, 0.54, 9.77], [-0.0, 4.37, 11.33], [-0.0, 2.72, 11.33], [-1.34, 2.18, 12.1], [-1.34, 0.53, 12.1], [-1.34, 4.37, 13.65], [-1.34, 2.72, 13.65], [-0.0, 2.18, 14.43], [-0.0, 0.53, 14.43], [-0.0, 4.37, 15.98], [-0.0, 2.72, 15.98], [-1.34, 2.18, 16.76], [-1.34, 0.53, 16.76], [-1.34, 4.38, 18.31], [-1.34, 2.72, 18.31], [-2.69, 2.17, 19.01], [-2.68, 0.54, 19.09], [-8.06, 0.01, 20.67], [-8.06, -1.66, 20.63], [-1.34, 2.08, 21.03], [-1.34, 0.6, 21.43], [-0.0, 8.59, 6.94], [-0.0, 7.11, 6.72], [-1.35, 6.56, 7.35], [-1.35, 4.9, 7.42], [-1.34, -0.02, 9.04], [-1.35, 7.09, 9.01], [-0.0, 6.56, 9.76], [-0.0, 4.9, 9.77], [-0.0, 8.73, 11.33], [-0.0, 7.08, 11.33], [-1.34, 6.55, 12.1], [-1.34, 4.9, 12.1], [-1.34, -0.0, 13.65], [-1.34, 7.08, 13.65], [-0.0, 6.55, 14.43], [-0.0, 4.9, 14.43], [-0.0, 8.73, 15.98], [-0.0, 7.08, 15.98], [-1.34, 6.55, 16.76], [-1.34, 4.9, 16.76], [-1.34, 0.0, 18.32], [-1.35, 7.09, 18.31], [-2.69, 6.53, 19.03], [-2.71, 4.91, 19.07], [-8.04, 4.37, 20.73], [-0.01, 7.1, 20.64], [-1.33, 6.41, 21.13], [-1.34, 4.93, 21.29], [-5.38, -0.14, 6.94], [-5.38, -1.62, 6.72], [-6.72, -2.17, 7.35], [-6.72, 4.9, 7.42], [-6.72, -0.02, 9.04], [-6.72, -1.64, 9.01], [-5.38, -2.17, 9.76], [-5.38, 4.9, 9.77], [-5.38, -0.0, 11.33], [-5.38, -1.65, 11.33], [-6.72, -2.18, 12.1], [-6.72, 4.9, 12.1], [-6.72, -0.0, 13.65], [-6.72, -1.65, 13.65], [-5.38, -2.18, 14.43], [-5.38, 4.9, 14.43], [-5.38, -0.0, 15.98], [-5.38, -1.65, 15.98], [-6.72, -2.18, 16.76], [-6.72, 4.9, 16.76], [-6.72, 0.01, 18.31], [-6.71, -1.65, 18.31], [-8.04, -2.19, 19.04], [-8.07, -3.83, 19.09], [-5.37, 0.0, 20.71], [-5.37, -1.66, 20.68], [-6.73, -2.25, 21.36], [-6.7, 4.92, 21.4], [-5.38, 4.23, 6.94], [-5.38, 2.74, 6.72], [-6.72, 2.2, 7.35], [-6.72, 0.54, 7.42], [-6.72, 4.35, 9.04], [-6.72, 2.72, 9.01], [-5.38, 2.19, 9.76], [-5.38, 0.54, 9.77], [-5.38, 4.37, 11.33], [-5.38, 2.72, 11.33], [-6.72, 2.18, 12.1], [-6.72, 0.53, 12.1], [-6.72, 4.37, 13.65], [-6.72, 2.72, 13.65], [-5.38, 2.18, 14.43], [-5.38, 0.53, 14.43], [-5.38, 4.37, 15.98], [-5.38, 2.72, 15.98], [-6.72, 2.18, 16.76], [-6.72, 0.53, 16.76], [-6.73, 4.37, 18.31], [-6.72, 2.72, 18.32], [-8.05, 2.17, 19.06], [-0.0, 4.91, 19.04], [-5.4, 4.38, 20.66], [-5.4, 2.72, 20.71], [-6.78, 2.03, 21.39], [-6.72, 0.51, 21.26], [-0.7, 7.49, 41.28], [-7.63, 0.47, 40.58], [-1.19, 2.25, 40.5], [-6.06, -1.39, 38.86], [-7.7, -3.94, 38.57], [-6.76, 1.86, 37.93], [-0.69, 2.93, 36.46], [-5.64, -0.66, 35.95], [-8.04, 4.1, 35.46], [-7.25, 1.11, 34.1], [-1.58, 1.51, 33.61], [-6.53, -2.09, 33.12], [-0.48, 7.73, 31.62], [-7.63, 0.42, 31.13], [-1.2, 2.2, 30.65], [-6.03, -1.35, 29.28], [-7.66, -3.94, 28.79], [-6.76, 1.8, 28.31], [-0.69, 2.88, 26.93], [-5.73, -0.65, 26.28], [-7.92, 4.03, 25.93], [-7.23, 2.25, 23.46], [-1.72, 1.06, 24.1], [-6.97, -1.78, 23.57], [-4.73, 0.94, 41.28], [-3.6, -1.71, 40.58], [-5.22, 4.43, 40.5], [-2.03, 5.15, 38.86], [-3.67, 2.61, 38.57], [-2.73, -0.33, 37.93], [-4.72, 5.11, 36.46], [-1.61, 5.89, 35.95], [-4.01, 1.92, 35.46], [-3.21, -1.07, 34.1], [-5.62, 3.7, 33.61], [-2.49, 4.46, 33.12], [-4.51, 1.18, 31.62], [-3.6, -1.76, 31.13], [-5.23, 4.39, 30.65], [-1.99, 5.2, 29.28], [-3.62, 2.61, 28.79], [-2.74, -0.34, 28.21], [-4.69, 5.18, 26.92], [-1.56, 5.85, 26.29], [-4.26, 1.88, 25.71], [-3.46, -1.48, 24.26], [-5.21, 4.41, 23.86], [-2.21, 3.99, 24.0]], "relaxed_positions_A": [[-2.69, 4.23, 6.94], [-2.69, 2.74, 6.72], [-4.03, 2.2, 7.35], [-4.04, 0.54, 7.42], [-4.03, 4.35, 9.04], [-4.03, 2.72, 9.01], [-2.69, 2.19, 9.76], [-2.69, 0.54, 9.77], [-2.69, 4.37, 11.33], [-2.69, 2.72, 11.33], [-4.03, 2.18, 12.1], [-4.03, 0.53, 12.1], [-4.03, 4.37, 13.65], [-4.03, 2.72, 13.65], [-2.69, 2.18, 14.43], [-2.69, 0.53, 14.43], [-2.69, 4.37, 15.98], [-2.69, 2.72, 15.98], [-4.03, 2.18, 16.76], [-4.03, 0.53, 16.76], [-4.04, 4.38, 18.32], [-4.04, 2.72, 18.32], [-5.4, 2.16, 19.07], [-5.36, 0.54, 19.07], [-2.69, 4.39, 20.72], [-2.7, 2.73, 20.65], [-4.05, 2.05, 21.11], [-4.02, 0.58, 21.4], [-2.69, -0.14, 6.94], [-2.69, 7.11, 6.72], [-4.03, -2.17, 7.35], [-4.04, 4.9, 7.42], [-4.03, -0.02, 9.04], [-4.03, -1.64, 9.01], [-2.69, 6.56, 9.76], [-2.69, 4.9, 9.77], [-2.69, -0.0, 11.33], [-2.69, 7.08, 11.33], [-4.03, 6.55, 12.1], [-4.03, 4.9, 12.1], [-4.03, -0.0, 13.65], [-4.03, -1.65, 13.65], [-2.69, 6.55, 14.43], [-2.69, 4.9, 14.43], [-2.69, -0.0, 15.98], [-2.69, 7.08, 15.98], [-4.03, 6.55, 16.76], [-4.03, 4.9, 16.76], [-4.03, 0.01, 18.32], [-4.03, -1.65, 18.33], [-5.38, -2.19, 19.08], [-5.38, 4.9, 19.08], [-2.69, 0.02, 20.74], [-2.68, 7.1, 20.69], [-4.02, 6.44, 21.19], [-4.05, 4.93, 21.41], [-0.0, 4.23, 6.94], [-0.0, 2.74, 6.72], [-1.35, 2.2, 7.35], [-1.35, 0.54, 7.42], [-1.34, 4.35, 9.04], [-1.35, 2.72, 9.01], [-0.0, 2.19, 9.76], [0.0, 0.54, 9.77], [0.0, 4.37, 11.33], [0.0, 2.72, 11.33], [-1.34, 2.18, 12.1], [-1.34, 0.53, 12.1], [-1.34, 4.37, 13.65], [-1.34, 2.72, 13.65], [0.0, 2.18, 14.43], [0.0, 0.53, 14.43], [0.0, 4.37, 15.98], [0.0, 2.72, 15.98], [-1.34, 2.18, 16.76], [-1.34, 0.53, 16.76], [-1.34, 4.38, 18.32], [-1.34, 2.72, 18.32], [-2.69, 2.18, 19.03], [-2.68, 0.54, 19.1], [-8.06, 0.01, 20.68], [-8.06, -1.66, 20.64], [-1.34, 2.09, 21.08], [-1.34, 0.6, 21.45], [-0.0, 8.59, 6.94], [-0.0, 7.11, 6.72], [-1.35, 6.56, 7.35], [-1.35, 4.9, 7.42], [-1.34, -0.02, 9.04], [-1.35, 7.09, 9.01], [-0.0, 6.56, 9.76], [0.0, 4.9, 9.77], [0.0, 8.73, 11.33], [0.0, 7.08, 11.33], [-1.34, 6.55, 12.1], [-1.34, 4.9, 12.1], [-1.34, -0.0, 13.65], [-1.34, 7.08, 13.65], [0.0, 6.55, 14.43], [0.0, 4.9, 14.43], [0.0, 8.73, 15.98], [0.0, 7.08, 15.98], [-1.34, 6.55, 16.76], [-1.34, 4.9, 16.76], [-1.34, 0.01, 18.32], [-1.35, 7.09, 18.31], [-2.69, 6.54, 19.05], [-2.71, 4.91, 19.08], [-8.04, 4.38, 20.74], [-0.01, 7.1, 20.63], [-1.32, 6.42, 21.16], [-1.34, 4.93, 21.3], [-5.38, -0.14, 6.94], [-5.38, -1.62, 6.72], [-6.72, -2.17, 7.35], [-6.72, 4.9, 7.42], [-6.72, -0.02, 9.04], [-6.72, -1.64, 9.01], [-5.38, -2.17, 9.76], [-5.38, 4.9, 9.77], [-5.38, -0.0, 11.33], [-5.38, -1.65, 11.33], [-6.72, -2.18, 12.1], [-6.72, 4.9, 12.1], [-6.72, -0.0, 13.65], [-6.72, -1.65, 13.65], [-5.38, -2.18, 14.43], [-5.38, 4.9, 14.43], [-5.38, -0.0, 15.98], [-5.38, -1.65, 15.98], [-6.72, -2.18, 16.76], [-6.72, 4.9, 16.76], [-6.72, 0.01, 18.32], [-6.71, -1.65, 18.32], [-8.04, -2.19, 19.05], [-8.07, -3.83, 19.1], [-5.38, 0.01, 20.73], [-5.37, -1.65, 20.7], [-6.73, -2.25, 21.36], [-6.7, 4.92, 21.41], [-5.38, 4.23, 6.94], [-5.38, 2.74, 6.72], [-6.72, 2.2, 7.35], [-6.72, 0.54, 7.42], [-6.72, 4.35, 9.04], [-6.72, 2.72, 9.01], [-5.38, 2.19, 9.76], [-5.38, 0.54, 9.77], [-5.38, 4.37, 11.33], [-5.38, 2.72, 11.33], [-6.72, 2.18, 12.1], [-6.72, 0.53, 12.1], [-6.72, 4.37, 13.65], [-6.72, 2.72, 13.65], [-5.38, 2.18, 14.43], [-5.38, 0.53, 14.43], [-5.38, 4.37, 15.98], [-5.38, 2.72, 15.98], [-6.72, 2.18, 16.76], [-6.72, 0.53, 16.76], [-6.73, 4.37, 18.32], [-6.72, 2.72, 18.32], [-8.06, 2.17, 19.06], [-0.0, 4.9, 19.04], [-5.39, 4.39, 20.68], [-5.4, 2.73, 20.72], [-6.79, 2.04, 21.38], [-6.72, 0.52, 21.28], [-0.68, 7.45, 41.29], [-7.62, 0.43, 40.59], [-1.18, 2.2, 40.51], [-6.05, -1.44, 38.87], [-7.69, -3.99, 38.58], [-6.75, 1.81, 37.94], [-0.68, 2.88, 36.47], [-5.63, -0.71, 35.96], [-8.03, 4.06, 35.47], [-7.23, 1.06, 34.11], [-1.57, 1.47, 33.62], [-6.52, -2.14, 33.13], [-0.47, 7.68, 31.63], [-7.62, 0.37, 31.14], [-1.19, 2.16, 30.65], [-6.02, -1.4, 29.29], [-7.65, -3.98, 28.8], [-6.75, 1.75, 28.33], [-0.69, 2.84, 26.96], [-5.69, -0.71, 26.32], [-7.86, 4.0, 25.97], [-7.38, 2.3, 23.44], [-1.71, 1.01, 24.16], [-6.98, -1.79, 23.63], [-4.72, 0.9, 41.29], [-3.59, -1.76, 40.59], [-5.21, 4.38, 40.51], [-2.02, 5.11, 38.87], [-3.66, 2.56, 38.58], [-2.72, -0.37, 37.94], [-4.71, 5.06, 36.47], [-1.59, 5.84, 35.96], [-4.0, 1.87, 35.47], [-3.2, -1.12, 34.11], [-5.61, 3.65, 33.62], [-2.48, 4.41, 33.13], [-4.5, 1.13, 31.63], [-3.59, -1.81, 31.14], [-5.22, 4.34, 30.65], [-1.98, 5.15, 29.29], [-3.61, 2.57, 28.8], [-2.72, -0.38, 28.18], [-4.64, 5.14, 26.94], [-1.53, 5.79, 26.28], [-4.29, 1.84, 25.71], [-3.45, -1.53, 24.25], [-5.24, 4.37, 23.89], [-2.24, 3.92, 23.99]], "largest_force_eV_per_A": 0.073}, "notes_on_the_results": {"warnings": ["The joined cell has rearranged, moving an atom of Cl in BaCl₂ by 1.6 Å, and another search could end elsewhere."]}, "run_times": ["structure search with the learned potential PET-MAD and D3 (216 atoms): 929 s on 16 vCPUs (AMD EPYC).", "r²SCAN+rVV10 potentials and edges of a bulk crystal in our DFT code, 2 runs (4 to 12 atoms): 3 to 4 s each on 16 vCPUs (AMD EPYC).", "HSE06 band edges of a bulk crystal in our DFT code, 2 runs (4 to 12 atoms): 4 to 7 s each on 16 vCPUs (AMD EPYC).", "r²SCAN+rVV10 relaxation of a slab in our DFT code, 3 runs (48 to 216 atoms): 20 to 216 s each on 16 vCPUs (AMD EPYC).", "r²SCAN+rVV10 single point of a slab in our DFT code, 3 runs (48 to 216 atoms): 38 to 223 s each on 16 vCPUs (AMD EPYC)."]}